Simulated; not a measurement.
{"material": "P6₃/mmc AuSn(10-11) on Pa-3 MgSe₂(100)", "family": "metals on semiconductors and insulators", "design": {"substrate": "MgSe2", "film": "AuSn", "fit": 1}, "method": "One abrupt interface between two stoichiometric slabs in vacuum, at 0 K, with the film strained to the substrate. Indices are on the axes of each space group's standard setting. Each crystal was relaxed beforehand in r²SCAN+rVV10 in VASP. The learned potential PET-MAD ranked its faces and endings, and with D3 chose the arrangement, and but for magnetic metals and some other magnets set the film's thinning and inner displacements and each slab's far face, which DFT holds as they are. r²SCAN+rVV10 in our DFT code (PAW, 480 eV, dipole correction) relaxed up to 6 Å on each side of the interface, and the same atoms of each slab alone, for up to three pairs of endings. The values are those of the pair with the highest work of separation less the cost of its two cuts, which is the potential's less what the bare slabs gain in DFT. Band edges are those of the unstrained bulk crystals in HSE06, plus any spin–orbit shift from r²SCAN in VASP, lined up by the atoms' potentials in each slab's middle, and followed to the interface along any field there.", "check_against_measurements": {"summary": "The barriers were compared with published measurements on 249 pairs, whatever face was measured and with a pair's two barriers related by its measured gap, and were 0.45 eV off for electrons and 0.53 for holes (root mean square), with the largest misses on wide gaps. Their differences between two substrates under one metal beat predicting none, though for electrons only narrowly without the gaps of over 5 eV, but those between two metals on one substrate didn't: they were 0.44 eV off against 0.38, though 70% of those measured at 0.2 eV or more had the right sign. The works were compared with those of 62 pairs, mostly from liquid drops on ceramics or glass and then raised by 28% (the median by which the solid metals' calculated surface energies exceed their liquids' measured surface tensions), and were 0.76 J/m² too high on average, most of all on nitrides, SiC and diamond, and their differences were worse than predicting none (1.04 against 0.54 J/m²). The dipole is unchecked. Where two metals' barriers were calculated to differ by 0.65 eV or more, the measured difference was typically a third of that, so a ranking of metals is the calculation's, and may not hold in real contacts. The 25 electron barriers that were calculated at 0.6 eV or less, with 1.5 eV or more for holes, were 0.5 eV too low on average. About a fifth of the library was added after this comparison: most of its magnets, ordered alloys and semimetals, every crystal of over 24 atoms, and those with Pr, Nd or a noble gas. Eleven electron barriers with those metals, seven of them Cr's, were then 0.77 eV off, or 0.43 without Cr on BN, which was 2.2 eV too low. Three more were stopped unfinished.", "properties": {"electron barrier": {"bar": "missed, with an error in a change of substrate of 0.63 eV, against a bar of 0.40 and 1.31 for predicting no change", "least_change_taken_as_resolved": "0.65 eV"}, "hole barrier": {"bar": "missed, with an error in a change of substrate of 0.80 eV, against a bar of 0.40 and 1.71 for predicting no change", "least_change_taken_as_resolved": "0.8 eV"}}, "failed": {"a barrier's change between two metals on one substrate": "an error of 0.44 eV, against a bar of 0.40 and 0.38 for predicting no change", "work of separation": "an error in a change of 1.04 J/m², against a bar of 0.45 and 0.54 for predicting no change"}}, "known_limit": "Against measurements of liquid metals on crystals with a gap, this method's works of separation did worse than predicting no change. They are those of ideal, clean faces, and can be many times the measured ones, above all on diamond, SiC and nitrides.", "warnings": ["Nothing tests how far the two crystals would react in time, or whether this interface could be grown. Other faces, endings or oxygen contents can give very different values."], "substrate": {"formula": "MgSe2", "space_group": "Pa-3", "lattice_lengths_A": [6.441, 6.441, 6.441], "face": "(100)", "cells_in_the_ending": 1, "outer_planes_before_relaxing": "Se₂, Mg₂ at 0.7 Å, Se₂ at 1.4 Å", "on_the_relaxed_bare_face": "each element's outermost atom lies at a depth of 0.0 Å for Se and 0.9 Å for Mg", "hse06_gap_eV": 2.67, "r2scan_rvv10_gap_without_spin_orbit_coupling_eV": 2.09, "spin_orbit_coupling_included": true, "bare_ionisation_energy_eV": 5.95, "bare_electron_affinity_eV": 3.29}, "film": {"formula": "AuSn", "space_group": "P6_3/mmc", "lattice_lengths_A": [4.334, 4.334, 5.586], "face": "(10-11)", "cells_in_the_ending": 1, "outer_planes_before_relaxing": "Au, AuSn at 1.4 Å, Sn at 1.8 Å", "on_the_relaxed_bare_face": "each element's outermost atom lies at a depth of 0.0 Å for Au and 1.0 Å for Sn", "note": "The lattice lengths are the unstrained crystal's, and the bare levels the strained film's.", "bare_work_function_eV": 4.66}, "fit": "3 cells of AuSn(10-11) on 2 of MgSe₂(100), with [01-1-1] along [011], in 83.0 Å² and 120 atoms; the film is strained by −0.9% and −4.3% in the plane and +3.9% along its normal", "values": {"electron_barrier_eV": 1.1, "hole_barrier_eV": 1.57, "work_of_separation_J_per_m2": 0.69, "shortest_distance_across_A": 2.54, "interface_dipole_eV": 0.27}, "standard_errors": {}, "definitions": {"electron_barrier_eV": "The substrate's conduction edge less the Fermi level.", "hole_barrier_eV": "The Fermi level less the substrate's valence edge.", "work_of_separation_J_per_m2": "The energy to part the interface into two relaxed slabs, with the film still strained.", "shortest_distance_across_A": "The shortest distance between an atom of the substrate and one of the film.", "interface_dipole_eV": "How far joining raises the film's levels against the substrate's, from where a common vacuum level puts them."}, "search": ["the learned potential PET-MAD, with D3's dispersion, relaxed 48 placings of 2 pairs of endings, and has a work of separation of 0.73 J/m² for this one", "MgSe₂ ends, before relaxing and in one cell of its face, in Se₂, Mg₂ at 0.7 Å, Se₂ at 1.4 Å", "AuSn ends, before relaxing and in one cell of its face, in Au, AuSn at 1.4 Å, Sn at 1.8 Å"], "other_endings": ["in the same DFT with AuSn ending in AuSn, Sn at 0.5 Å, Au at 1.8 Å, which ranks 0.09 J/m² behind: electron barrier 1.48 eV, hole barrier 1.18 eV, dipole −0.37 eV and work of separation 0.61 J/m², with a bare work function of 4.40 eV for AuSn and Sn–Se nearest across (its joined cell's furthest atom, of Se, moved 1.28 Å; less sure, for a rearranged joined cell)"], "bonding": "shortest distance across 2.54 Å (Au–Se, the film's atom first); contacts within 1.17 times their covalent radii and 0.7 Å of both atoms' shortest: Au–Se 2.4 per nm² at 2.54–2.58 Å, Au–Mg 2.4 per nm² at 2.81–3.02 Å, Sn–Se 1.2 per nm² at 2.82 Å", "structure": {"cell_A": [[6.441, 6.441, 0.0], [-6.441, 6.441, 0.0], [0.0, 0.0, 44.8]], "symbols": "Se Se Mg Mg Se Se Se Se Mg Mg Se Se Se Se Mg Mg Se Se Se Se Mg Mg Se Se Se Se Mg Mg Se Se Se Se Mg Mg Se Se Se Se Mg Mg Se Se Se Se Mg Mg Se Se Se Se Mg Mg Se Se Se Se Mg Mg Se Se Se Se Mg Mg Se Se Se Se Mg Mg Se Se Sn Au Sn Au Sn Au Sn Au Sn Au Sn Au Sn Au Sn Au Sn Au Sn Au Sn Au Sn Au Sn Au Sn Au Sn Au Sn Au Sn Au Sn Au Sn Au Sn Au Sn Au Sn Au Sn Au Sn Au", "substrate_atoms": 72, "positions_from_the_learned_potential_A": [[3.93, 4.03, 6.93], [-0.71, 7.25, 6.93], [-0.12, 3.25, 7.86], [-3.1, 6.47, 7.86], [2.53, 2.61, 8.25], [0.69, 5.83, 8.25], [3.93, 5.73, 10.29], [-0.71, 8.95, 10.28], [-6.41, 6.42, 10.88], [3.18, 3.2, 10.88], [-3.91, 7.13, 11.6], [0.69, 3.91, 11.6], [3.91, 3.91, 13.45], [-0.69, 7.13, 13.45], [0.0, 3.22, 14.14], [-3.22, 6.44, 14.14], [2.53, 2.53, 14.83], [0.69, 5.76, 14.83], [3.91, 5.76, 16.67], [-0.69, 8.98, 16.67], [0.0, 0.0, 17.36], [3.22, 3.22, 17.36], [-3.91, 7.13, 18.05], [0.69, 3.91, 18.05], [-2.52, 10.35, 19.91], [-0.68, 7.13, 19.89], [0.01, 3.21, 20.56], [-3.21, 6.46, 20.52], [2.55, 2.55, 21.31], [0.71, 5.73, 21.21], [3.92, 5.79, 23.14], [-0.7, 8.98, 23.22], [0.02, 0.05, 23.57], [3.2, 3.31, 23.84], [-3.94, 7.19, 24.43], [0.67, 3.92, 24.66], [-2.51, 4.03, 6.93], [-0.71, 0.81, 6.93], [-0.12, 9.69, 7.86], [3.34, 6.47, 7.86], [2.53, 9.05, 8.25], [-5.75, 5.83, 8.25], [-2.51, 5.73, 10.29], [-0.71, 2.51, 10.28], [0.03, 6.42, 10.88], [3.18, 9.64, 10.88], [2.53, 7.13, 11.6], [0.69, 10.35, 11.6], [-2.53, 3.91, 13.45], [-0.69, 0.69, 13.45], [-0.0, 9.66, 14.14], [3.22, 6.44, 14.14], [2.53, 8.98, 14.83], [-5.76, 5.76, 14.83], [-2.53, 5.76, 16.67], [-0.69, 2.53, 16.67], [0.0, 6.44, 17.36], [-3.22, 3.22, 17.36], [2.53, 7.13, 18.05], [0.69, 10.35, 18.05], [-2.52, 3.91, 19.89], [-0.69, 0.7, 19.88], [-0.01, 9.64, 20.56], [3.24, 6.44, 20.54], [2.54, 8.98, 21.25], [0.71, 12.17, 21.19], [-2.57, 5.76, 23.08], [-0.68, 2.59, 23.18], [-0.03, 6.34, 23.65], [3.22, 9.66, 23.73], [2.42, 7.17, 24.4], [0.7, 10.46, 24.48], [1.96, 6.02, 37.87], [0.07, 3.87, 37.5], [-1.54, 6.02, 37.46], [2.53, 3.87, 36.05], [0.15, 3.88, 34.63], [-1.62, 6.03, 34.44], [-3.41, 3.88, 34.22], [0.64, 6.03, 32.8], [-1.81, 5.99, 31.5], [2.91, 6.02, 31.23], [1.16, 3.88, 31.0], [-1.24, 3.88, 29.64], [2.72, 6.07, 28.31], [1.03, 3.9, 28.04], [-0.77, 6.0, 27.7], [3.4, 3.84, 26.69], [1.96, 10.32, 37.87], [0.07, 8.17, 37.5], [-1.54, 10.31, 37.46], [2.53, 8.17, 36.05], [0.15, 8.17, 34.63], [-1.62, 10.32, 34.44], [-3.41, 8.17, 34.22], [0.64, 10.32, 32.8], [-1.73, 10.32, 31.38], [-3.61, 3.88, 31.11], [1.09, 8.15, 30.92], [-1.3, 8.08, 29.57], [-3.62, 3.86, 28.22], [0.96, 8.16, 27.97], [-0.44, 10.27, 27.05], [3.38, 8.25, 26.5], [-4.48, 8.17, 37.87], [0.07, 12.46, 37.5], [-1.54, 1.73, 37.46], [-3.91, 6.02, 36.05], [0.15, 12.47, 34.63], [-1.62, 1.73, 34.44], [3.03, 6.02, 34.22], [0.64, 1.73, 32.8], [4.63, 8.21, 31.51], [-3.52, 8.18, 31.24], [-5.34, 6.05, 30.93], [5.14, 6.11, 29.6], [-3.76, 8.1, 28.34], [-5.52, 5.98, 27.98], [-0.72, 1.77, 27.72], [-3.15, 5.92, 26.53]], "relaxed_positions_A": [[3.93, 4.03, 6.93], [-0.71, 7.25, 6.93], [-0.12, 3.25, 7.86], [-3.1, 6.47, 7.86], [2.53, 2.61, 8.25], [0.69, 5.83, 8.25], [3.93, 5.73, 10.29], [-0.71, 8.95, 10.28], [-6.41, 6.42, 10.88], [3.18, 3.2, 10.88], [-3.91, 7.13, 11.6], [0.69, 3.91, 11.6], [3.91, 3.91, 13.45], [-0.69, 7.13, 13.45], [0.0, 3.22, 14.14], [-3.22, 6.44, 14.14], [2.53, 2.53, 14.83], [0.69, 5.76, 14.83], [3.91, 5.76, 16.67], [-0.69, 8.98, 16.67], [0.0, 0.0, 17.36], [3.22, 3.22, 17.36], [-3.91, 7.13, 18.05], [0.69, 3.91, 18.05], [-2.52, 10.34, 19.91], [-0.66, 7.13, 19.9], [0.01, 3.21, 20.6], [-3.2, 6.46, 20.55], [2.56, 2.56, 21.33], [0.71, 5.73, 21.24], [3.93, 5.79, 23.14], [-0.68, 8.97, 23.25], [0.03, 0.06, 23.61], [3.24, 3.34, 23.93], [-3.91, 7.19, 24.41], [0.67, 3.9, 24.72], [-2.51, 4.03, 6.93], [-0.71, 0.81, 6.93], [-0.12, 9.69, 7.86], [3.34, 6.47, 7.86], [2.53, 9.05, 8.25], [-5.75, 5.83, 8.25], [-2.51, 5.73, 10.29], [-0.71, 2.51, 10.28], [0.03, 6.42, 10.88], [3.18, 9.64, 10.88], [2.53, 7.13, 11.6], [0.69, 10.35, 11.6], [-2.53, 3.91, 13.45], [-0.69, 0.69, 13.45], [0.0, 9.66, 14.14], [3.22, 6.44, 14.14], [2.53, 8.98, 14.83], [-5.76, 5.76, 14.83], [-2.53, 5.76, 16.67], [-0.69, 2.53, 16.67], [0.0, 6.44, 17.36], [-3.22, 3.22, 17.36], [2.53, 7.13, 18.05], [0.69, 10.35, 18.05], [-2.52, 3.91, 19.88], [-0.68, 0.7, 19.88], [-0.01, 9.63, 20.62], [3.25, 6.45, 20.58], [2.56, 9.0, 21.29], [0.71, 12.18, 21.2], [-2.54, 5.76, 23.06], [-0.67, 2.58, 23.18], [-0.01, 6.32, 23.73], [3.26, 9.68, 23.81], [2.44, 7.2, 24.38], [0.72, 10.48, 24.49], [1.98, 6.02, 37.89], [0.08, 3.87, 37.52], [-1.53, 6.02, 37.49], [2.55, 3.87, 36.07], [0.17, 3.88, 34.66], [-1.6, 6.03, 34.46], [-3.4, 3.88, 34.25], [0.66, 6.03, 32.83], [-1.77, 6.0, 31.48], [2.91, 5.99, 31.24], [1.1, 3.88, 31.03], [-1.27, 3.88, 29.61], [2.69, 6.12, 28.26], [1.03, 3.91, 28.1], [-0.77, 6.01, 27.61], [3.36, 3.86, 26.69], [1.98, 10.32, 37.89], [0.08, 8.17, 37.52], [-1.53, 10.31, 37.49], [2.55, 8.17, 36.07], [0.17, 8.18, 34.66], [-1.6, 10.32, 34.46], [-3.4, 8.17, 34.25], [0.66, 10.32, 32.83], [-1.68, 10.31, 31.33], [-3.58, 3.88, 31.17], [1.08, 8.15, 30.95], [-1.35, 8.05, 29.55], [-3.63, 3.85, 28.22], [0.93, 8.21, 28.05], [-0.5, 10.28, 27.03], [3.32, 8.29, 26.49], [-4.46, 8.17, 37.89], [0.08, 12.46, 37.52], [-1.53, 1.73, 37.49], [-3.89, 6.02, 36.07], [0.17, 12.47, 34.66], [-1.6, 1.73, 34.46], [3.04, 6.02, 34.25], [0.66, 1.73, 32.83], [4.66, 8.2, 31.5], [-3.53, 8.2, 31.24], [-5.36, 6.05, 30.96], [5.09, 6.16, 29.58], [-3.8, 8.07, 28.3], [-5.55, 5.92, 28.07], [-0.72, 1.76, 27.65], [-3.23, 5.9, 26.53]], "largest_force_eV_per_A": 0.015}, "run_times": ["structure search with the learned potential PET-MAD and D3 (120 atoms): 219 s on 16 vCPUs (AMD EPYC).", "r²SCAN+rVV10 potentials and edges of a bulk crystal in our DFT code (12 atoms): 12 s on 16 vCPUs (Intel Xeon).", "HSE06 band edges of a bulk crystal in our DFT code (12 atoms): 14 s on 16 vCPUs (AMD EPYC).", "r²SCAN+rVV10 relaxation of a slab in our DFT code, 5 runs (48 to 120 atoms): 48 to 302 s each on 16 vCPUs (AMD EPYC, Intel Xeon).", "r²SCAN+rVV10 single point of a slab in our DFT code, 5 runs (48 to 120 atoms): 55 to 399 s each on 16 vCPUs (AMD EPYC, Intel Xeon)."]}